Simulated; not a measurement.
{"series": "Adsorption of SiH(NMe2)3 on bixbyite Y₂O₃(111)", "what_changes": "how the surface is ended", "about": "These values are gathered from the members' own records, and the series may have further members that aren't given here. A pair of members is compared in the methods that have both. The methods disagree on it if two put it in opposite orders, each by more than any stated margin, and it's otherwise too close to tell if one is within that margin. Signs are counted likewise. A percentage is null where the mean size is within the margin. Agreement between methods doesn't show that they're right.", "quantities": [{"quantity": "adsorption energy, in eV", "methods_and_checks": ["Plane-wave PAW DFT, with one adsorbate in a periodic slab's cell. A learned potential proposed the poses, r²SCAN+rVV10 relaxed the best, and the other functionals took its lowest structure, which they relaxed again on metals and left as it was elsewhere, so another form may be lower in them. Each value is for the lowest structure found in which the adsorbate stays whole, counted from the clean slab and the free adsorbate, and is negative for binding. A member that reacted in every start, or in effect in its lowest structure, is missing. Reactions weren't searched for and no barrier was calculated, so a member with no remark on a lower product may be only metastable too. Members can also differ in their cell, as each one's coverage shows, and unlike surfaces in their slab's thickness and in how fully they're ended."], "members": [{"member": "bare bixbyite Y₂O₃(111)", "note": "0.5 per nm²; N bonded to the surface's Y at 2.77 Å; the search also met a lower product of a reaction, at -2.56 eV in r²SCAN+rVV10; its class is unchecked against measurements", "r²SCAN+rVV10": -1.67, "rev-vdW-DF2": -1.41, "RPBE-D3": -1.47, "HSE06-D3": -1.88, "ωB97M-V": -1.81}, {"member": "fluorinated bixbyite Y₂O₃(111), with 3.1 bridging F per nm²", "note": "0.5 per nm²; Si bonded to the surface's O at 1.67 Å; its class is unchecked against measurements", "r²SCAN+rVV10": -1.41, "rev-vdW-DF2": -1.04, "RPBE-D3": -0.96, "HSE06-D3": -1.62, "ωB97M-V": -1.48}, {"member": "hydroxylated bixbyite Y₂O₃(111), with 3.1 bridging OH per nm²", "note": "0.5 per nm²; Si bonded to the surface's O at 1.67 Å; its class is unchecked against measurements", "r²SCAN+rVV10": -1.3, "rev-vdW-DF2": -0.91, "RPBE-D3": -0.91, "HSE06-D3": -1.51, "ωB97M-V": -1.36}], "agreement": {"margin": 0.05, "all methods": {"on_each_member's_sign": {"agree": 3, "disagree": 0}, "on_each_pair's_order": {"agree": 2, "disagree": 0, "too_close_to_tell": 1}}, "rev-vdW-DF2 against r²SCAN+rVV10": {"on_each_member's_sign": {"agree": 3, "disagree": 0}, "on_each_pair's_order": {"agree": 3, "disagree": 0}, "mean_difference": 0.34, "mean_absolute_difference_as_percent_of_the_mean_size": 23.3, "mean_absolute_difference_in_changes_between_members_as_percent_of_their_mean_size": 35.1}, "RPBE-D3 against r²SCAN+rVV10": {"on_each_member's_sign": {"agree": 3, "disagree": 0}, "on_each_pair's_order": {"agree": 2, "disagree": 0, "too_close_to_tell": 1}, "mean_difference": 0.347, "mean_absolute_difference_as_percent_of_the_mean_size": 23.7, "mean_absolute_difference_in_changes_between_members_as_percent_of_their_mean_size": 67.6}, "HSE06-D3 against r²SCAN+rVV10": {"on_each_member's_sign": {"agree": 3, "disagree": 0}, "on_each_pair's_order": {"agree": 3, "disagree": 0}, "mean_difference": -0.21, "mean_absolute_difference_as_percent_of_the_mean_size": 14.4, "mean_absolute_difference_in_changes_between_members_as_percent_of_their_mean_size": 0.0}, "ωB97M-V against r²SCAN+rVV10": {"on_each_member's_sign": {"agree": 3, "disagree": 0}, "on_each_pair's_order": {"agree": 3, "disagree": 0}, "mean_difference": -0.09, "mean_absolute_difference_as_percent_of_the_mean_size": 6.2, "mean_absolute_difference_in_changes_between_members_as_percent_of_their_mean_size": 21.6}}}]}